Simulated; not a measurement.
{"formula": "BaScF5", "space_group": "C2/c", "property": "elastic stiffness", "method": {"name": "r²SCAN, from the stresses under small strains with the atoms relaxed, at 0 K", "program": "dft", "known_error": "In our tests of r²SCAN on semiconductors and insulators without moments, the bulk modulus was typically 6% from the measured one (167 crystals), and the shear modulus 4%, mostly too high (57)."}, "notes": ["The remaining notes are on the crystal's structure and ground state.", "The gap of a halide in r²SCAN is typically 25 to 35% too narrow, by our tests."], "caution": "Some of these results are doubtful; see the notes after them.", "values": {"bulk_modulus_GPa": null, "shear_modulus_GPa": null, "young_modulus_GPa": null, "poisson_ratio": null, "elastically_stable": null, "elastic_constants_GPa": null, "density_g_per_cm3": 4.83}, "structure": {"cell": {"a": 4.478, "b": 15.321, "c": 5.557, "beta": 91.59}, "sites": [["Ba", "4e", 0, 0.1666, 0.25], ["Sc", "4e", 0, 0.4272, 0.25], ["F", "4e", 0, 0.8793, 0.25], ["F", "8f", 0.0099, 0.3236, 0.0133], ["F", "8f", 0.2283, 0.4751, 0.5822]], "relaxed_in": "r²SCAN", "starting_structure": "a guess, made by putting other elements into another crystal's structure, and relaxing or resizing it with learned potentials"}, "ground_state": {"method": "r²SCAN", "program": "dft", "energy_above_hull_meV_per_atom": 32, "magnetic_order": "none"}, "notes_on_the_results": {"notes": ["A strain of about 1% moves atoms by up to 0.21 Å, and that cell ends about 3 meV per atom below the relaxed crystal. So the crystal is unstable, or only a small barrier keeps it from a lower structure, and there are no reliable elastic constants. Atoms of the site F1, counting that element's sites in the structure's order, move furthest, one of them roughly along a, under the strain ε₂ = −1%, ε₄ = +1.5% (x along a and y in the plane of a and b).", "A linear fit to the stresses all the same gives, in GPa, C₁₁ = 113, C₁₂ = 69.0, C₁₃ = 80.1, C₂₂ = 126, C₂₃ = 55.3, C₃₃ = 131, C₄₄ = 20.5, C₅₅ = 62.2, C₆₆ = −23.0, C₁₅ = −2.5, C₂₅ = 14.5, C₃₅ = −5.8, C₄₆ = 36.2 (atoms relaxed under strains of about 1%, x along a and y in the plane of a and b). By those the crystal would be mechanically unstable, but such a fit can't show that it is. These numbers may be far off, and don't count as results.", "That fit includes the lower structure's stress, so its numbers aren't this crystal's."]}, "run_times": {"this_property": ["r²SCAN relaxation in a fixed cell for the elastic constants, 8 runs (14 atoms, 108 k-points): from 11 s (5 steps) to 22 s (6 steps) on 16 vCPUs (AMD EPYC), summing to 2.2 min."]}}